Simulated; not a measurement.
{"series": "Thermal ALD from MoF6 and H2O", "what_changes": "the film or its face", "about": "These values are gathered from the members' own records, and the series may have further members that aren't given here. A pair of members is compared in the methods that have both. The methods disagree on it if two put it in opposite orders, each by more than any stated margin, and it's otherwise too close to tell if one is within that margin. Signs are counted likewise. A percentage is null where the mean size is within the margin. Agreement between methods doesn't show that they're right.", "quantities": [{"quantity": "the width of the film's window of self-limited growth up to 400 °C, in K (25 for each temperature in it)", "methods_and_checks": ["Our own mean-field simulations of thermal ALD on one face of the film, every 25 °C from 50 to 650 °C, with rate constants from plane-wave DFT: rev-vdW-DF2's structures and vibrations, and each functional's single points. Doses are 10 Pa of the precursor for 2 s and 100 Pa of each co-reactant for 10 s. optB88-vdW is close kin to rev-vdW-DF2, and RPBE has no dispersion, which can give a molecule a false barrier to landing. The model has only the film's own surface and buries free carbon only where a quantity says so, so it can miss the decomposition that ends a real window. It assumes that by-products never return, so that an uphill cycle can run, that a dose of Si or B limits itself, and that just one layer of a compound film can react in a cycle, and mixes freely. It also assumes that H and a co-reactant's own species don't crowd the precursor's, though in DFT's layers they do. Many windows rest on that, so a note gives rev-vdW-DF2's value with shared crowding where it differs. Each cycle has its own list of steps, whose choice can change a carbon-bearing precursor's growth hundreds of times, and decide whether there is any. A full layer can jam, since a step's products need their whole size in it, which can give a false lack of growth. Growth can be very sensitive to those sizes: making one residue 7% smaller cut one cycle's a hundredfold, and giving fragments that differ only in H their own sizes, in place of one, moved some onsets by over 200 K, in several functionals alike. Growth counts as the film's where it's near its composition, the precursor doesn't go on depositing with its residues, and no one foreign solid stays favoured, with over one atom a nm² of its foreign elements on the face, through all the doses (in unlimited growth, the precursor's) of the last cycle, or of most of the last ones where they swing. One usually is after some dose, so a real film may be impure. Growth doesn't count as self-limited where a longer dose of the precursor, or of a co-reactant with Al or Zn, was found to raise the deposit steeply, to several layers. All four functionals put every checked deposition from a halide, a carbonyl or RuO4 too far uphill, by about half of its enthalpy's mean size, so a lack of growth, or etching, may be false even where they agree. This model missed our pass mark against published processes (70% of each outcome right, and temperatures within 50 K, better than guessing their median and 75% in order). So did an earlier version, whose cases guided its changes. It ran at its own doses, on flat faces, and is fitted to no case, but wasn't built blind to any. Growth counted, self-limited or not, at any temperature that the paper tried, unless one foreign solid stayed favoured. The figures are rev-vdW-DF2's. Its new cases are too few for a pass. Of 6 processes that grew the metal, it grew it in 3, but all of those are just old cases with one more dose. In 6 that grew an oxide or a nitride, it grew no metal, but nothing else either. For 7 precursors, its temperatures of decomposition were a mean 219 K from the published ones (42% of the absolute temperature; +162 K with its sign), or 120 K (23%; +40 K) if their carbon can become graphite, against 85 K for guessing their median. Many of the published ones are only upper bounds, and one is disputed. On the old cases, which are no test of the changes, it grew the metal in 19 of the 24 that did (RPBE in 4, and rev-vdW-DF2 in 2 if every adsorbate crowds every other), and wrongly in 3 of the 11 that didn't. It was off by 78 K (16%; +58 K) in 18 lowest reported temperatures of growth, against 47 K for guessing, and by 267 K (50%; +255 K) in 8 of decomposition, or 126 K (24%; +37 K) with graphite, against 86 K. Temperatures outside 50 to 650 °C count as those ends, and without graphite 9 of the 15 precursors didn't decompose below 650 °C. Most of the processes that grew the metal burn the ligands of Ru, Rh or Ir, and none confirms the model's growth from a chloride, or of a silicide or an aluminide. The model also missed our pass mark on published processes for Co, Cu, Ni, Pt, W and four nitrides, with no silicide or aluminide among them. They were listed beforehand, but the model was then changed after runs on closely related cycles, and a few weren't calculated. In rev-vdW-DF2 it grew the metal in 13 of 15 that did (7 if every adsorbate crowds every other, and 4 in RPBE), though two of those were only a Cu precursor's own decomposition. The count stayed at 13 until more of nitrogen's steps were added, which made it 14, but that came after these results had been seen, so the gain is no test. It grew the metal in just 2 of 12 more that had been set aside as poorer tests. It grew a conducting nitride in 2 of 10 that did, and only from 450 °C. Of 28 that gave an oxide, another nitride or nothing, it wrongly grew the conductor in 11 (4 with that crowding), and nothing in 14. With O₂ or O₃ as the only co-reactant, all 12 processes of Co, Cu, Ni and W really gave oxides, but it gave the metal in 7. It was off by a mean 122 K (23% of the absolute temperature; +89 K with its sign) in 11 lowest reported temperatures of growth, most of all on the nitrides, against 79 K for guessing their median. In 11 temperatures of decomposition, many only bounds and none on Cu or Ni, it was off by 264 K (51%; +264 K), or 135 K (26%; +84 K) with graphite, against 66 K. Those figures count as 650 °C the 2 that didn't grow below that, and the 7 that didn't decompose (1 with graphite)."], "members": [{"member": "Mo(110)", "note": "Near or below the simulated amounts of O*, DFT's layers rebuild the face or react, so their saturation is unsure, and a real face may go on reacting.", "rev-vdW-DF2": 0.0, "r²SCAN+rVV10": 0.0, "optB88-vdW": 0.0, "RPBE": 0.0}, {"member": "Mo(111)", "note": "MoO2 leaves as fast as its vapour pressure in the model allows at 600 to 650 °C in RPBE. That rate is an upper bound, and the pressure can be several powers of ten off, so any etching, onset or end of growth there is unsure. Up to 400 °C the film is etched as MoF5 in only some functionals (175 to 325 °C in RPBE), so that may be their error. Up to 400 °C the film is etched as MoF4 in only some functionals (350 to 400 °C in RPBE), so that may be their error. Near or below the simulated amounts of F* and O*, DFT's layers rebuild the face or react, so their saturation is unsure, and a real face may go on reacting.", "rev-vdW-DF2": 0.0, "r²SCAN+rVV10": 0.0, "optB88-vdW": 0.0, "RPBE": 0.0}, {"member": "Mo(321)", "note": "In the model all sites are alike, and each fragment and top has the best place that was found, so on this face every site can act as the step's edge, and the terraces have no paths of their own. At 225 °C in RPBE the cycles don't settle, but swing, and their mean is given. Such swings need the model's uniform layer, and may not be real. Up to 400 °C the film is etched as MoF5 in only some functionals (250 to 375 °C in RPBE), so that may be their error. Up to 400 °C the film is etched as MoF4 in only some functionals (400 °C in RPBE), so that may be their error. Near or below the simulated amounts of O*, DFT's layers rebuild the face or react, so their saturation is unsure, and a real face may go on reacting.", "rev-vdW-DF2": 0.0, "r²SCAN+rVV10": 0.0, "optB88-vdW": 0.0, "RPBE": 0.0}], "agreement": {"margin": 25.0, "all methods but RPBE": {"on_each_member's_sign": {"agree": 0, "disagree": 0, "too_close_to_tell": 3}, "on_each_pair's_order": {"agree": 0, "disagree": 0, "too_close_to_tell": 3}}, "all methods": {"on_each_member's_sign": {"agree": 0, "disagree": 0, "too_close_to_tell": 3}, "on_each_pair's_order": {"agree": 0, "disagree": 0, "too_close_to_tell": 3}}, "r²SCAN+rVV10 against rev-vdW-DF2": {"on_each_member's_sign": {"agree": 0, "disagree": 0, "too_close_to_tell": 3}, "on_each_pair's_order": {"agree": 0, "disagree": 0, "too_close_to_tell": 3}, "mean_difference": 0.0, "mean_absolute_difference_as_percent_of_the_mean_size": null, "mean_absolute_difference_in_changes_between_members_as_percent_of_their_mean_size": null}, "optB88-vdW against rev-vdW-DF2": {"on_each_member's_sign": {"agree": 0, "disagree": 0, "too_close_to_tell": 3}, "on_each_pair's_order": {"agree": 0, "disagree": 0, "too_close_to_tell": 3}, "mean_difference": 0.0, "mean_absolute_difference_as_percent_of_the_mean_size": null, "mean_absolute_difference_in_changes_between_members_as_percent_of_their_mean_size": null}, "RPBE against rev-vdW-DF2": {"on_each_member's_sign": {"agree": 0, "disagree": 0, "too_close_to_tell": 3}, "on_each_pair's_order": {"agree": 0, "disagree": 0, "too_close_to_tell": 3}, "mean_difference": 0.0, "mean_absolute_difference_as_percent_of_the_mean_size": null, "mean_absolute_difference_in_changes_between_members_as_percent_of_their_mean_size": null}}}]}